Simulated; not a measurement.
{"series": "Pairs of O on a site of N with a defect on a site of B in zinc-blende BN, at the charge -1", "what_changes": "the partner", "about": "These values are gathered from the members' own records, and the series may have further members that aren't given here. A pair of members is compared in the methods that have both. The methods disagree on it if two put it in opposite orders, each by more than any stated margin, and it's otherwise too close to tell if one is within that margin. Signs are counted likewise. A percentage is null where the mean size is within the margin. Agreement between methods doesn't show that they're right.", "quantities": [{"quantity": "the relaxation volume with the Fermi level tied to the valence band's edge, in Å³", "methods_and_checks": ["Plane-wave PAW DFT, from supercells' stresses, with each method on its own lattice. Against measurements, and as a share of their mean size, HSE06 missed the volumes of 12 dopants in Si, Ge, GaAs and diamond by 20% on average, the pressure shifts of 16 levels in Si, Ge, GaAs and InP by 19%, and the traceless dipoles of 6 defects in Si and diamond by 26%, with every clear sign right. Most of those levels' shifts are largely the band's own. No other host was checked, and so no oxide or nitride."], "members": [{"member": "C on a site of B", "HSE06": 6.0, "DD-r²SCAN": 6.1, "r²SCAN": 6.2}, {"member": "a vacancy of B", "HSE06": 1.1, "DD-r²SCAN": 1.1, "r²SCAN": 1.0}], "agreement": {"margin": 0.7, "all methods": {"on_each_member's_sign": {"agree": 2, "disagree": 0}, "on_each_pair's_order": {"agree": 1, "disagree": 0}}, "DD-r²SCAN against HSE06": {"on_each_member's_sign": {"agree": 2, "disagree": 0}, "on_each_pair's_order": {"agree": 1, "disagree": 0}, "mean_difference": 0.05, "mean_absolute_difference_as_percent_of_the_mean_size": 1.4, "mean_absolute_difference_in_changes_between_members_as_percent_of_their_mean_size": 2.0}, "r²SCAN against HSE06": {"on_each_member's_sign": {"agree": 2, "disagree": 0}, "on_each_pair's_order": {"agree": 1, "disagree": 0}, "mean_difference": 0.05, "mean_absolute_difference_as_percent_of_the_mean_size": 4.2, "mean_absolute_difference_in_changes_between_members_as_percent_of_their_mean_size": 6.1}}}]}